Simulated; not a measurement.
{"series": "Diffusion of As along grain boundaries of Rh (fcc)", "what_changes": "the boundary", "about": "These values are gathered from the members' own records, and the series may have further members that aren't given here. A pair of members is compared in the methods that have both. The methods disagree on it if two put it in opposite orders, each by more than any stated margin, and it's otherwise too close to tell if one is within that margin. Signs are counted likewise. A percentage is null where the mean size is within the margin. Agreement between methods doesn't show that they're right.", "quantities": [{"quantity": "activation energy in the easiest direction, in eV", "methods_and_checks": ["r²SCAN forms and saddles in the DFT code, from a learned potential's search, with the other methods as single points on those structures, scaled to their own lattices. They're at 0 K, with one defect in a small periodic cell. Each activation energy counts from the lowest state in its own cell, so a boundary that binds the mover can have a higher one than the crystal and still carry more. H, B, C, N and O were made to travel only as interstitials. This sort missed its lab check, of activation energies in metals. Differences between guests in one metal were off by 0.41 eV, or 148% of their measured size. Differences between metals' self-diffusion were off by 0.50 eV, or 54% of their measured size. Most guests' measurements are of the triple product, which includes segregation, and were compared with the route's top over the guest in the perfect crystal. The median of three of our higher-energy boundaries stood for a polycrystal. Each was taken in its easiest direction, though a real polycrystal needs the harder ones too."], "members": [{"member": "Σ11 (113)[1-10] symmetric tilt boundary", "r²SCAN": 2.41, "PBEsol": 2.66, "RPBE": 2.23}, {"member": "Σ5 (210)[001] symmetric tilt boundary", "r²SCAN": 1.56, "PBEsol": 1.69, "RPBE": 1.42}, {"member": "Σ5 (310)[001] symmetric tilt boundary", "note": "For As as an interstitial, or on a site beside an interstitial Rh atom, at the boundary: its highest hop along [001] moves 6 atoms at once, by 9.4 Å in all, in a cell only 9.7 Å wide, so its barrier may depend on that width.", "r²SCAN": 1.57, "PBEsol": 1.8, "RPBE": 1.47}], "agreement": {"margin": 0.05, "all methods": {"on_each_member's_sign": {"agree": 3, "disagree": 0}, "on_each_pair's_order": {"agree": 2, "disagree": 0, "too_close_to_tell": 1}}, "PBEsol against r²SCAN": {"on_each_member's_sign": {"agree": 3, "disagree": 0}, "on_each_pair's_order": {"agree": 2, "disagree": 0, "too_close_to_tell": 1}, "mean_difference": 0.203, "mean_absolute_difference_as_percent_of_the_mean_size": 11.0, "mean_absolute_difference_in_changes_between_members_as_percent_of_their_mean_size": 14.1}, "RPBE against r²SCAN": {"on_each_member's_sign": {"agree": 3, "disagree": 0}, "on_each_pair's_order": {"agree": 2, "disagree": 0, "too_close_to_tell": 1}, "mean_difference": -0.14, "mean_absolute_difference_as_percent_of_the_mean_size": 7.6, "mean_absolute_difference_in_changes_between_members_as_percent_of_their_mean_size": 9.4}}}, {"quantity": "segregation energy of the lowest state, in eV (negative where it's bound)", "methods_and_checks": ["r²SCAN forms and saddles in the DFT code, from a learned potential's search, with the other methods as single points on those structures, scaled to their own lattices. They're at 0 K, with one defect in a small periodic cell. Each activation energy counts from the lowest state in its own cell, so a boundary that binds the mover can have a higher one than the crystal and still carry more. H, B, C, N and O were made to travel only as interstitials. This sort missed its lab check, of activation energies in metals. Differences between guests in one metal were off by 0.41 eV, or 148% of their measured size. Differences between metals' self-diffusion were off by 0.50 eV, or 54% of their measured size. Most guests' measurements are of the triple product, which includes segregation, and were compared with the route's top over the guest in the perfect crystal. The median of three of our higher-energy boundaries stood for a polycrystal. Each was taken in its easiest direction, though a real polycrystal needs the harder ones too."], "members": [{"member": "Σ11 (113)[1-10] symmetric tilt boundary", "r²SCAN": -0.48, "PBEsol": -0.5, "RPBE": -0.45}, {"member": "Σ5 (210)[001] symmetric tilt boundary", "r²SCAN": -1.28, "PBEsol": -1.29, "RPBE": -1.17}, {"member": "Σ5 (310)[001] symmetric tilt boundary", "note": "For As as an interstitial, or on a site beside an interstitial Rh atom, at the boundary: its highest hop along [001] moves 6 atoms at once, by 9.4 Å in all, in a cell only 9.7 Å wide, so its barrier may depend on that width.", "r²SCAN": -1.04, "PBEsol": -1.06, "RPBE": -0.96}], "agreement": {"margin": 0.05, "all methods": {"on_each_member's_sign": {"agree": 3, "disagree": 0}, "on_each_pair's_order": {"agree": 3, "disagree": 0}}, "PBEsol against r²SCAN": {"on_each_member's_sign": {"agree": 3, "disagree": 0}, "on_each_pair's_order": {"agree": 3, "disagree": 0}, "mean_difference": -0.0167, "mean_absolute_difference_as_percent_of_the_mean_size": 1.8, "mean_absolute_difference_in_changes_between_members_as_percent_of_their_mean_size": 1.3}, "RPBE against r²SCAN": {"on_each_member's_sign": {"agree": 3, "disagree": 0}, "on_each_pair's_order": {"agree": 3, "disagree": 0}, "mean_difference": 0.0733, "mean_absolute_difference_as_percent_of_the_mean_size": 7.9, "mean_absolute_difference_in_changes_between_members_as_percent_of_their_mean_size": 10.0}}}, {"quantity": "activation energy in the easiest direction less the perfect crystal's, in eV", "methods_and_checks": ["r²SCAN forms and saddles in the DFT code, from a learned potential's search, with the other methods as single points on those structures, scaled to their own lattices. They're at 0 K, with one defect in a small periodic cell. Each activation energy counts from the lowest state in its own cell, so a boundary that binds the mover can have a higher one than the crystal and still carry more. H, B, C, N and O were made to travel only as interstitials. This sort missed its lab check, of activation energies in metals. Differences between guests in one metal were off by 0.41 eV, or 148% of their measured size. Differences between metals' self-diffusion were off by 0.50 eV, or 54% of their measured size. Most guests' measurements are of the triple product, which includes segregation, and were compared with the route's top over the guest in the perfect crystal. The median of three of our higher-energy boundaries stood for a polycrystal. Each was taken in its easiest direction, though a real polycrystal needs the harder ones too."], "members": [{"member": "Σ11 (113)[1-10] symmetric tilt boundary", "r²SCAN": -0.32, "PBEsol": -0.46, "RPBE": -0.32}, {"member": "Σ5 (210)[001] symmetric tilt boundary", "r²SCAN": -1.18, "PBEsol": -1.43, "RPBE": -1.12}, {"member": "Σ5 (310)[001] symmetric tilt boundary", "note": "For As as an interstitial, or on a site beside an interstitial Rh atom, at the boundary: its highest hop along [001] moves 6 atoms at once, by 9.4 Å in all, in a cell only 9.7 Å wide, so its barrier may depend on that width.", "r²SCAN": -1.17, "PBEsol": -1.32, "RPBE": -1.08}], "agreement": {"margin": 0.05, "all methods": {"on_each_member's_sign": {"agree": 3, "disagree": 0}, "on_each_pair's_order": {"agree": 2, "disagree": 0, "too_close_to_tell": 1}}, "PBEsol against r²SCAN": {"on_each_member's_sign": {"agree": 3, "disagree": 0}, "on_each_pair's_order": {"agree": 2, "disagree": 0, "too_close_to_tell": 1}, "mean_difference": -0.18, "mean_absolute_difference_as_percent_of_the_mean_size": 20.2, "mean_absolute_difference_in_changes_between_members_as_percent_of_their_mean_size": 12.8}, "RPBE against r²SCAN": {"on_each_member's_sign": {"agree": 3, "disagree": 0}, "on_each_pair's_order": {"agree": 2, "disagree": 0, "too_close_to_tell": 1}, "mean_difference": 0.05, "mean_absolute_difference_as_percent_of_the_mean_size": 5.6, "mean_absolute_difference_in_changes_between_members_as_percent_of_their_mean_size": 10.5}}}, {"quantity": "activation energy of that mover's dilute flux in the easiest direction less the perfect crystal's, in eV (with the segregation energy counted)", "methods_and_checks": ["r²SCAN forms and saddles in the DFT code, from a learned potential's search, with the other methods as single points on those structures, scaled to their own lattices. They're at 0 K, with one defect in a small periodic cell. Each activation energy counts from the lowest state in its own cell, so a boundary that binds the mover can have a higher one than the crystal and still carry more. H, B, C, N and O were made to travel only as interstitials. This sort missed its lab check, of activation energies in metals. Differences between guests in one metal were off by 0.41 eV, or 148% of their measured size. Differences between metals' self-diffusion were off by 0.50 eV, or 54% of their measured size. Most guests' measurements are of the triple product, which includes segregation, and were compared with the route's top over the guest in the perfect crystal. The median of three of our higher-energy boundaries stood for a polycrystal. Each was taken in its easiest direction, though a real polycrystal needs the harder ones too."], "members": [{"member": "Σ11 (113)[1-10] symmetric tilt boundary", "r²SCAN": -0.81, "PBEsol": -0.96, "RPBE": -0.77}, {"member": "Σ5 (210)[001] symmetric tilt boundary", "r²SCAN": -2.45, "PBEsol": -2.72, "RPBE": -2.29}, {"member": "Σ5 (310)[001] symmetric tilt boundary", "note": "For As as an interstitial, or on a site beside an interstitial Rh atom, at the boundary: its highest hop along [001] moves 6 atoms at once, by 9.4 Å in all, in a cell only 9.7 Å wide, so its barrier may depend on that width.", "r²SCAN": -2.21, "PBEsol": -2.38, "RPBE": -2.04}], "agreement": {"margin": 0.05, "all methods": {"on_each_member's_sign": {"agree": 3, "disagree": 0}, "on_each_pair's_order": {"agree": 3, "disagree": 0}}, "PBEsol against r²SCAN": {"on_each_member's_sign": {"agree": 3, "disagree": 0}, "on_each_pair's_order": {"agree": 3, "disagree": 0}, "mean_difference": -0.197, "mean_absolute_difference_as_percent_of_the_mean_size": 10.8, "mean_absolute_difference_in_changes_between_members_as_percent_of_their_mean_size": 7.3}, "RPBE against r²SCAN": {"on_each_member's_sign": {"agree": 3, "disagree": 0}, "on_each_pair's_order": {"agree": 3, "disagree": 0}, "mean_difference": 0.123, "mean_absolute_difference_as_percent_of_the_mean_size": 6.8, "mean_absolute_difference_in_changes_between_members_as_percent_of_their_mean_size": 7.9}}}]}